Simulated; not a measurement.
{"material": "amorphous As₃₉Si₈Ge₆Se₄₇", "family": "chalcogenide glasses", "design": {"Ge": 6, "As": 39, "Sb": 0, "Si": 8, "Ga": 0, "chalcogens": {"Se": 100}}, "nominal_atomic_percent": {"As": 39, "Si": 8, "Ge": 6, "Se": 47.0}, "method": "One small cell of this glass, which a learned potential quenched from the melt. r²SCAN-D3 in the DFT code relaxed the atoms without spin, in a cell whose volume the potential had set, and HSE06 was run on the result. A gap lies between a cell's highest filled and lowest empty levels at Γ. The gap without tail states leaves about four orbitals per hundred atoms out of each band. The formation energy is from the elements' crystals, with no correction. The quench is many orders of magnitude faster than any real melt's, and the glass has no hydrogen or pores, so a deposited film may be denser or lighter. This composition may crystallise or unmix when it is really melted. In tests r²SCAN-D3 lowered the potential's resting cells by 20 to 75 meV/atom, so the potential's structures are approximate.", "check_against_measurements": "None of these values has been checked against measurements.", "atoms_in_the_cell": {"As": 32, "Ge": 5, "Se": 39, "Si": 7}, "shows_crystalline_order": false, "formation_energy_ev_per_atom": -0.099, "r2scan_gap_ev": 0.888, "r2scan_gap_without_tail_states_ev": 1.767, "hse06_gap_ev": 1.254, "hse06_gap_without_tail_states_ev": 2.273, "relaxation": {"converged": true, "steps": 23, "energy_change_ev": -1.519, "largest_force_left_ev_per_angstrom": 0.029}, "structure_from_the_learned_potential": {"cubic_cell_side_angstrom": 13.566, "positions_angstrom": {"As": [[0.695, 9.694, 2.743], [0.267, 4.757, 10.582], [11.563, 11.765, 2.784], [10.609, 10.65, 4.814], [7.722, 6.91, 10.764], [4.907, 10.262, 6.262], [1.961, 2.945, 3.014], [7.932, 10.647, 1.519], [2.838, 11.596, 5.693], [6.814, 7.232, 8.462], [5.286, 11.179, 8.503], [10.008, 5.21, 0.936], [9.634, 12.901, 5.344], [5.751, 1.376, 11.512], [4.759, 8.443, 9.24], [0.901, 6.533, 6.37], [7.446, 7.167, 2.841], [6.544, 4.725, 10.783], [11.452, 9.072, 10.602], [5.864, 4.926, 8.435], [13.071, 3.179, 0.272], [2.83, 5.972, 1.175], [10.904, 6.721, 11.308], [1.241, 6.389, 3.909], [2.748, 8.595, 3.675], [0.437, 4.098, 6.424], [3.243, 5.006, 3.454], [7.415, 13.003, 2.087], [7.313, 12.457, 4.529], [13.543, 4.089, 3.942], [11.879, 3.277, 10.103], [7.671, 4.893, 1.72]], "Ge": [[2.365, 1.687, 5.101], [12.133, 8.925, 7.467], [0.677, 13.543, 7.727], [7.019, 0.661, 8.28], [8.528, 5.328, 4.985]], "Se": [[10.07, 9.124, 8.614], [13.495, 8.626, 9.368], [1.718, 11.774, 1.996], [9.263, 3.758, 12.693], [0.179, 0.904, 0.727], [12.637, 10.829, 6.12], [3.622, 10.653, 12.468], [3.762, 8.304, 7.064], [4.555, 4.716, 0.057], [6.71, 12.774, 12.075], [13.033, 6.252, 12.287], [3.24, 6.592, 10.378], [3.659, 0.89, 12.671], [9.479, 4.886, 7.113], [12.135, 7.038, 6.023], [2.04, 11.617, 7.968], [0.627, 8.83, 0.497], [10.378, 0.258, 3.248], [1.626, 1.553, 9.232], [4.091, 0.104, 5.486], [7.061, 2.013, 6.289], [8.485, 2.121, 9.493], [0.083, 11.571, 11.869], [10.319, 10.64, 1.081], [12.136, 13.32, 8.812], [6.389, 6.345, 4.888], [10.728, 0.455, 12.381], [8.446, 3.468, 3.51], [6.141, 7.934, 12.316], [1.296, 3.344, 12.217], [9.665, 7.045, 3.818], [7.563, 11.91, 8.143], [4.895, 0.93, 9.299], [9.9, 7.379, 13.432], [5.05, 12.404, 1.918], [7.668, 10.157, 3.881], [4.061, 7.976, 1.774], [2.774, 3.553, 6.54], [0.278, 0.612, 5.484]], "Si": [[11.221, 2.698, 12.318], [7.774, 3.565, 7.826], [4.897, 6.072, 11.812], [1.572, 10.842, 13.483], [12.995, 0.149, 12.278], [13.16, 1.273, 10.207], [4.74, 12.528, 13.221]]}}, "structure_relaxed_by_dft": {"cubic_cell_side_angstrom": 13.566, "positions_angstrom": {"As": [[0.384, 9.098, 2.107], [0.276, 4.398, 10.288], [11.186, 11.604, 2.681], [10.174, 10.766, 4.829], [7.758, 7.223, 10.662], [4.979, 10.3, 6.209], [1.999, 2.939, 3.214], [7.548, 10.902, 1.417], [2.927, 11.597, 5.491], [6.758, 7.32, 8.37], [5.315, 11.18, 8.473], [10.268, 5.253, 0.888], [9.428, 13.136, 5.166], [6.363, 1.368, 11.67], [4.776, 8.558, 9.209], [1.063, 6.362, 6.962], [7.854, 7.303, 2.8], [6.705, 4.968, 10.966], [11.05, 9.003, 10.277], [5.885, 4.971, 8.641], [13.287, 3.062, 0.145], [2.959, 6.039, 1.54], [10.728, 6.569, 11.024], [1.797, 6.097, 4.588], [2.144, 8.468, 3.821], [0.456, 3.956, 6.747], [3.659, 4.776, 3.614], [7.102, 13.247, 2.136], [7.076, 12.493, 4.54], [0.159, 4.262, 4.204], [11.903, 2.905, 10.001], [7.945, 5.024, 1.709]], "Ge": [[2.382, 1.693, 5.342], [12.114, 9.056, 7.243], [0.592, 13.166, 7.708], [6.927, 0.84, 8.256], [8.86, 5.503, 5.006]], "Se": [[9.921, 8.986, 8.111], [13.27, 8.914, 9.296], [1.415, 11.307, 2.069], [9.46, 3.724, 12.787], [0.285, 0.765, 0.659], [12.471, 10.839, 5.729], [3.12, 11.69, 12.108], [3.682, 8.407, 7.013], [4.71, 5.168, 0.181], [6.651, 12.531, 12.23], [12.952, 6.03, 11.82], [3.165, 6.587, 10.397], [4.435, 1.527, 13.121], [9.658, 4.813, 7.107], [12.488, 6.967, 6.079], [1.819, 11.149, 7.591], [1.366, 8.545, 13.543], [10.155, 0.206, 2.927], [1.625, 0.98, 9.338], [4.084, 0.12, 5.825], [6.781, 2.229, 6.281], [8.689, 2.121, 9.24], [13.034, 11.197, 12.353], [9.885, 10.574, 0.985], [12.066, 12.928, 8.784], [6.789, 6.66, 4.863], [10.604, 0.418, 12.56], [8.668, 3.65, 3.517], [6.094, 8.298, 12.073], [1.451, 3.307, 12.056], [10.058, 7.205, 3.82], [7.531, 12.107, 8.101], [5.044, 1.215, 9.658], [10.133, 7.365, 13.211], [4.765, 12.342, 1.996], [7.323, 10.215, 3.735], [4.04, 7.988, 2.518], [2.771, 3.428, 6.936], [0.251, 0.659, 5.572]], "Si": [[11.347, 2.583, 12.258], [7.765, 3.679, 7.805], [4.889, 6.329, 11.756], [1.473, 10.839, 13.405], [12.828, 13.473, 12.372], [13.106, 0.858, 10.214], [4.685, 12.842, 13.358]]}}, "run_times": ["a learned potential's quench at 0.5 K/ps in LAMMPS, 4 melts to a run, 4 runs (400 atoms): 4,734 to 7,288 s each on 4 vCPUs (AMD EPYC, Intel Xeon).", "a learned potential's quench of 6 small cells in LAMMPS (81 atoms): 281 s on 4 vCPUs (AMD EPYC).", "r²SCAN-D3 relaxation, 6 runs (81 to 83 atoms): 170 to 604 s each on 16 vCPUs (Intel Xeon).", "r²SCAN-D3 single point, 6 runs (81 to 83 atoms): 12 to 22 s each on 16 vCPUs (Intel Xeon).", "HSE06 single point, 6 runs (81 to 83 atoms): 29 to 70 s each on 16 vCPUs (AMD EPYC, Intel Xeon)."]}